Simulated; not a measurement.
{"material": "amorphous Si₇₄Y₂₁Ta₅ oxide", "family": "silicate, aluminate and oxynitride glasses", "design": {"Al": 0, "Mg": 0, "Sr": 0, "La": 0, "Y": 21, "Sc": 0, "Ta": 5, "Ti": 0, "nitrogen": 0}, "nominal_atomic_percent": {"Si": 25.34, "Y": 7.19, "Ta": 1.71, "O": 65.75}, "method": "One small cell of this glass, which a learned potential quenched from the melt. r²SCAN in the DFT code relaxed the atoms without spin, in a cell whose volume the potential had set, and HSE06 was run on the result. A gap lies between a cell's highest filled and lowest empty levels at Γ, so tail and defect states count. The formation energy is from the elements' crystals and O₂ and N₂ molecules, with no correction. The quench is many orders of magnitude faster than any real melt's, and the glass has no hydrogen or pores, so a deposited film may be denser or lighter. This composition may crystallise or unmix when it is really melted.", "check_against_measurements": "None of these values has been checked against measurements.", "atoms_in_the_cell": {"O": 54, "Si": 20, "Ta": 2, "Y": 6}, "shows_crystalline_order": false, "formation_energy_ev_per_atom": -3.053, "r2scan_gap_ev": 3.457, "hse06_gap_ev": 4.598, "relaxation": {"converged": true, "steps": 12, "energy_change_ev": -0.264, "largest_force_left_ev_per_angstrom": 0.04}, "structure_from_the_learned_potential": {"cubic_cell_side_angstrom": 10.645, "positions_angstrom": {"O": [[1.567, 3.838, 1.683], [8.944, 9.278, 4.408], [1.579, 3.395, 8.894], [3.146, 0.903, 5.779], [7.789, 3.406, 3.312], [7.528, 2.381, 5.908], [3.618, 3.16, 7.178], [5.739, 2.579, 9.814], [7.5, 0.313, 8.296], [5.215, 7.027, 5.563], [5.414, 1.279, 7.19], [5.686, 2.124, 4.331], [1.272, 7.775, 8.833], [1.362, 4.794, 4.277], [9.129, 10.615, 6.428], [0.158, 8.822, 6.667], [3.654, 3.527, 3.273], [6.87, 9.286, 2.817], [4.899, 9.696, 4.748], [3.524, 0.85, 3.268], [3.087, 8.581, 5.913], [7.494, 6.324, 6.722], [2.761, 8.831, 2.953], [5.683, 9.208, 7.061], [6.877, 8.17, 0.422], [1.775, 9.911, 10.233], [9.869, 4.321, 5.182], [3.203, 0.728, 8.342], [4.901, 7.684, 2.046], [7.444, 7.046, 4.207], [9.967, 7.196, 10.428], [7.699, 6.473, 9.321], [3.819, 8.615, 9.05], [9.709, 3.03, 1.584], [9.727, 5.306, 2.831], [1.232, 2.958, 6.317], [1.035, 1.272, 1.29], [0.044, 7.019, 4.706], [9.854, 6.588, 7.871], [7.916, 5.059, 1.145], [5.328, 2.153, 1.772], [6.337, 4.702, 5.017], [4.045, 4.181, 0.754], [0.551, 2.375, 3.715], [2.605, 7.743, 0.595], [10.003, 1.076, 8.749], [2.974, 5.993, 2.458], [2.193, 5.362, 7.182], [5.064, 10.014, 0.777], [8.841, 7.742, 2.122], [0.874, 10.183, 4.665], [3.431, 1.673, 0.124], [8.423, 4.255, 8.147], [9.383, 9.122, 8.816]], "Si": [[3.808, 1.567, 7.12], [4.532, 2.166, 3.177], [6.921, 3.223, 4.675], [0.571, 2.595, 2.065], [10.271, 7.775, 8.933], [3.288, 7.515, 2.046], [2.122, 3.809, 7.464], [10.503, 5.544, 4.207], [8.08, 8.317, 3.408], [8.738, 4.154, 2.235], [3.041, 4.423, 2.035], [2.421, 8.489, 9.787], [9.096, 10.575, 8.128], [10.158, 9.658, 5.484], [6.642, 6.256, 5.373], [4.766, 8.536, 5.922], [0.626, 3.458, 4.937], [4.666, 2.695, 0.349], [8.372, 5.829, 7.983], [5.912, 8.863, 1.535]], "Ta": [[2.807, 10.122, 4.62], [8.25, 6.836, 0.487]], "Y": [[1.383, 7.108, 6.445], [6.761, 0.219, 5.797], [7.197, 2.557, 8.208], [1.352, 1.421, 9.57], [2.91, 10.597, 1.32], [5.155, 10.284, 9.002]]}}, "structure_relaxed_by_dft": {"cubic_cell_side_angstrom": 10.645, "positions_angstrom": {"O": [[1.536, 3.776, 1.708], [8.953, 9.245, 4.41], [1.671, 3.398, 8.927], [3.113, 0.877, 5.826], [7.763, 3.505, 3.311], [7.56, 2.388, 5.875], [3.639, 3.179, 7.142], [5.652, 2.43, 9.786], [7.537, 0.367, 8.181], [5.209, 7.049, 5.566], [5.405, 1.281, 7.154], [5.681, 2.169, 4.326], [1.275, 7.766, 8.803], [1.363, 4.829, 4.352], [9.224, 10.633, 6.389], [0.122, 8.718, 6.681], [3.653, 3.503, 3.235], [6.872, 9.251, 2.803], [4.939, 9.722, 4.804], [3.554, 0.82, 3.265], [3.135, 8.616, 5.962], [7.514, 6.457, 6.708], [2.817, 8.752, 3.04], [5.74, 9.197, 7.111], [6.876, 8.182, 0.402], [1.723, 9.945, 10.138], [9.855, 4.365, 5.2], [3.227, 0.772, 8.379], [4.929, 7.622, 2.045], [7.434, 7.035, 4.191], [9.954, 7.294, 10.383], [7.69, 6.455, 9.315], [3.793, 8.628, 9.006], [9.675, 2.994, 1.622], [9.786, 5.292, 2.806], [1.217, 2.976, 6.369], [0.961, 1.216, 1.383], [0.026, 7.04, 4.681], [9.844, 6.565, 7.875], [7.966, 5.081, 1.106], [5.358, 2.14, 1.763], [6.351, 4.713, 5.108], [3.996, 4.095, 0.709], [0.513, 2.396, 3.786], [2.642, 7.93, 0.626], [10.022, 1.125, 8.722], [2.943, 5.964, 2.35], [2.214, 5.372, 7.195], [5.009, 9.96, 0.796], [8.844, 7.71, 2.117], [0.939, 10.092, 4.712], [3.376, 1.568, 0.23], [8.322, 4.283, 8.045], [9.38, 9.17, 8.77]], "Si": [[3.811, 1.588, 7.135], [4.55, 2.158, 3.153], [6.924, 3.255, 4.674], [0.528, 2.561, 2.139], [10.27, 7.814, 8.849], [3.317, 7.498, 2.042], [2.151, 3.828, 7.486], [10.506, 5.557, 4.212], [8.087, 8.295, 3.392], [8.754, 4.189, 2.222], [3.013, 4.373, 1.992], [2.394, 8.533, 9.734], [9.136, 10.632, 8.087], [10.183, 9.582, 5.492], [6.64, 6.284, 5.386], [4.806, 8.558, 5.972], [0.613, 3.489, 4.997], [4.615, 2.597, 0.355], [8.349, 5.857, 7.958], [5.899, 8.834, 1.528]], "Ta": [[2.88, 10.131, 4.63], [8.267, 6.87, 0.443]], "Y": [[1.463, 7.078, 6.354], [6.814, 0.229, 5.848], [7.123, 2.594, 8.185], [1.33, 1.472, 9.635], [2.752, 10.471, 1.344], [5.117, 10.298, 9.048]]}}, "run_times": ["a learned potential's quench at 7 K/ps in LAMMPS, 4 melts to a run, 4 runs (400 to 403 atoms): 3,571 to 4,142 s each on 4 vCPUs (AMD EPYC).", "a learned potential's quench of 6 small cells in LAMMPS (82 atoms): 215 s on 4 vCPUs (AMD EPYC).", "r²SCAN relaxation, 6 runs (79 to 82 atoms): 60 to 93 s each on 16 vCPUs (Intel Xeon).", "r²SCAN single point, 6 runs (79 to 82 atoms): 8 to 16 s each on 16 vCPUs (Intel Xeon).", "HSE06 single point, 6 runs (79 to 82 atoms): 21 to 43 s each on 16 vCPUs (Intel Xeon)."]}